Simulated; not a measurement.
{"series": "Grain boundaries in ZrN (rock salt): the misorientation of the (113) twin, on other planes through [1-10]", "what_changes": "the plane's inclination to (113)", "about": "These values are gathered from the members' own records, and the series may have further members that aren't given here. A pair of members is compared in the methods that have both. The methods disagree on it if two put it in opposite orders, each by more than any stated margin, and it's otherwise too close to tell if one is within that margin. Signs are counted likewise. A percentage is null where the mean size is within the margin. Agreement between methods doesn't show that they're right.", "quantities": [{"quantity": "the boundary's energy, in J/m²", "methods_and_checks": [{"for": ["0.0°, Σ11 (113)[1-10] symmetric tilt boundary"], "about": "DFT at 0 K in the DFT code, on the lowest form that a search with potentials found, but for any that was set aside. r²SCAN relaxed it, and PBEsol and RPBE are single points, scaled to their own bulk volumes. The boundary has the crystal's own composition. The parted faces keep the boundary's repeat, with no larger reconstruction, and may keep part of the boundary. A larger repeat or a further search may find a weaker cut. Our energies of conducting compounds' boundaries have no lab check, as we found no usable measurement."}, {"for": ["90°, Σ11 (332)[1-10] symmetric tilt boundary"], "about": "DFT at 0 K in the DFT code, on the lowest form that a search with potentials found, but for any that was set aside. r²SCAN relaxed it, and PBEsol and RPBE are single points, scaled to their own bulk volumes. The boundary has the crystal's own composition. The parted faces keep the boundary's repeat, or a small multiple of it, with no larger reconstruction, and may keep part of the boundary. A larger repeat or a further search may find a weaker cut. Our energies of conducting compounds' boundaries have no lab check, as we found no usable measurement."}], "members": [{"member": "0.0°, Σ11 (113)[1-10] symmetric tilt boundary", "r²SCAN": 2.078, "PBEsol": 2.552, "RPBE": 1.932}, {"member": "90°, Σ11 (332)[1-10] symmetric tilt boundary", "note": "Few or none of the search's random starts led straight to this form, so a lower one may well exist.", "r²SCAN": 1.956, "PBEsol": 2.226, "RPBE": 1.805}], "agreement": {"margin": 0.02, "all methods": {"on_each_member's_sign": {"agree": 2, "disagree": 0}, "on_each_pair's_order": {"agree": 1, "disagree": 0}}, "PBEsol against r²SCAN": {"on_each_member's_sign": {"agree": 2, "disagree": 0}, "on_each_pair's_order": {"agree": 1, "disagree": 0}, "mean_difference": 0.372, "mean_absolute_difference_as_percent_of_the_mean_size": 18.4, "mean_absolute_difference_in_changes_between_members_as_percent_of_their_mean_size": 167.2}, "RPBE against r²SCAN": {"on_each_member's_sign": {"agree": 2, "disagree": 0}, "on_each_pair's_order": {"agree": 1, "disagree": 0}, "mean_difference": -0.148, "mean_absolute_difference_as_percent_of_the_mean_size": 7.4, "mean_absolute_difference_in_changes_between_members_as_percent_of_their_mean_size": 4.1}}}, {"quantity": "the work of separation, in J/m²", "methods_and_checks": [{"for": ["0.0°, Σ11 (113)[1-10] symmetric tilt boundary"], "about": "DFT at 0 K in the DFT code, on the lowest form that a search with potentials found, but for any that was set aside. r²SCAN relaxed it, and PBEsol and RPBE are single points, scaled to their own bulk volumes. The boundary has the crystal's own composition. The parted faces keep the boundary's repeat, with no larger reconstruction, and may keep part of the boundary. A larger repeat or a further search may find a weaker cut. Our energies of conducting compounds' boundaries have no lab check, as we found no usable measurement."}, {"for": ["90°, Σ11 (332)[1-10] symmetric tilt boundary"], "about": "DFT at 0 K in the DFT code, on the lowest form that a search with potentials found, but for any that was set aside. r²SCAN relaxed it, and PBEsol and RPBE are single points, scaled to their own bulk volumes. The boundary has the crystal's own composition. The parted faces keep the boundary's repeat, or a small multiple of it, with no larger reconstruction, and may keep part of the boundary. A larger repeat or a further search may find a weaker cut. Our energies of conducting compounds' boundaries have no lab check, as we found no usable measurement."}], "members": [{"member": "0.0°, Σ11 (113)[1-10] symmetric tilt boundary", "r²SCAN": 2.57, "PBEsol": 2.56, "RPBE": 1.92}, {"member": "90°, Σ11 (332)[1-10] symmetric tilt boundary", "note": "Few or none of the search's random starts led straight to this form, so a lower one may well exist.", "r²SCAN": 3.29, "PBEsol": 3.48, "RPBE": 2.52}], "agreement": {"margin": 0.04, "all methods": {"on_each_member's_sign": {"agree": 2, "disagree": 0}, "on_each_pair's_order": {"agree": 1, "disagree": 0}}, "PBEsol against r²SCAN": {"on_each_member's_sign": {"agree": 2, "disagree": 0}, "on_each_pair's_order": {"agree": 1, "disagree": 0}, "mean_difference": 0.09, "mean_absolute_difference_as_percent_of_the_mean_size": 3.4, "mean_absolute_difference_in_changes_between_members_as_percent_of_their_mean_size": 27.8}, "RPBE against r²SCAN": {"on_each_member's_sign": {"agree": 2, "disagree": 0}, "on_each_pair's_order": {"agree": 1, "disagree": 0}, "mean_difference": -0.71, "mean_absolute_difference_as_percent_of_the_mean_size": 24.2, "mean_absolute_difference_in_changes_between_members_as_percent_of_their_mean_size": 16.7}}}, {"quantity": "the excess volume, in Å³/Å²", "methods_and_checks": [{"for": ["0.0°, Σ11 (113)[1-10] symmetric tilt boundary"], "about": "DFT at 0 K in the DFT code, on the lowest form that a search with potentials found, but for any that was set aside. r²SCAN relaxed it, and PBEsol and RPBE are single points, scaled to their own bulk volumes. The boundary has the crystal's own composition. The parted faces keep the boundary's repeat, with no larger reconstruction, and may keep part of the boundary. A larger repeat or a further search may find a weaker cut. Our energies of conducting compounds' boundaries have no lab check, as we found no usable measurement."}, {"for": ["90°, Σ11 (332)[1-10] symmetric tilt boundary"], "about": "DFT at 0 K in the DFT code, on the lowest form that a search with potentials found, but for any that was set aside. r²SCAN relaxed it, and PBEsol and RPBE are single points, scaled to their own bulk volumes. The boundary has the crystal's own composition. The parted faces keep the boundary's repeat, or a small multiple of it, with no larger reconstruction, and may keep part of the boundary. A larger repeat or a further search may find a weaker cut. Our energies of conducting compounds' boundaries have no lab check, as we found no usable measurement."}], "members": [{"member": "0.0°, Σ11 (113)[1-10] symmetric tilt boundary", "r²SCAN": 0.86}, {"member": "90°, Σ11 (332)[1-10] symmetric tilt boundary", "note": "Few or none of the search's random starts led straight to this form, so a lower one may well exist.", "r²SCAN": 0.56}]}]}